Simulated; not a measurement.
{"subject": "Segregation of S to the (21-31) twin boundary of Ru (hcp)", "series": ["Guests at the (21-31) twin boundary of Ru (hcp), in which the guest changes", "S at the grain boundaries of Ru (hcp), in which the boundary changes", "S at the (21-31) twin boundary of hcp metals, in which the host changes"], "method": "Plane-wave PAW r²SCAN, at a cutoff of 450 eV, with no spin–orbit coupling, zero-point energy or entropy. The periodic cell has 168 sites and one guest for every 0.93 nm² of the boundary, 8.9 Å from its images. Its size is fixed, and its second boundary, whose atoms are held, is 12.4 Å away. The learned potential PET-MAD proposed forms at the boundary from 80 starts. r²SCAN relaxed 6 of those forms, mostly the likeliest to be lowest. The perfect crystal, in a cell of 96 sites, was searched likewise. The starts had the guest both on sites and in holes, and an atom that it replaces goes to the perfect crystal. A guest beside a vacancy wasn't tried, and a large one may lie lower there. Relaxations ran to 0.015 eV/Å, looser than the program's default, on 4 k-points with a Gaussian smearing of 0.25 eV. Each energy is a single point on 25 k-points, at a smearing of 0.15 eV, with a search for lower electronic states, extrapolated to no smearing. In those the program solves a few k-points and interpolates to the rest, which isn't its default, and the search's trials take a coarser mesh. The other cells' meshes are about as dense. The other methods are such single points on r²SCAN's lowest structures, scaled to their own volume of Ru: PBEsol (360 eV, lengths × 0.9954) and RPBE (360 eV, lengths × 1.0116). Neighbours are an element's atoms up to 1.25 times as far as its nearest. A segregation energy is a form's energy less that of the guest's lowest form in the perfect crystal, so a negative one means that the boundary binds it. Whether the guest would dissolve or precipitate isn't tested.", "known_errors": "In our tests on 14 cases in metals, twice the area moved the lowest segregation energy by 0.04 eV on average (6% of the mean size, and at most 0.20 eV), and the change in the work of separation by 0.05 eV on average (5% of the mean size, and at most 0.39 eV). Harder searches on other potentials found a form over 0.05 eV lower, in the bulk or at the boundary, in none of 40 random cases, and on the faces in 1 of 40.", "lab_check": "This sort missed its lab check, of segregation energies in metals. Differences between guests' enthalpies in one metal were off by 0.43 eV, or 139% of their measured size. The median of three of our higher-energy boundaries stood for a polycrystal. Ours is the lowest site's energy at 0 K, while a measurement is made hot, and averages over many sites.", "clean_boundary": {"method": "r²SCAN", "crystal": "hcp", "disorientation_deg": 31.92, "energy_J_m2": 1.965, "excess_volume_A": 0.3, "work_of_separation_J_m2": 5.08, "roomiest_hole_radius_A": 2.09, "roomiest_hole_radius_in_the_bulk_A": 1.89, "repeat_in_coincidence_cells": 1, "found_by": "A search of 1,665 trials on interatomic potentials, ranked by the learned PET-MAD, varied the grains' slide, the boundary's number of atoms and its repeat, at the crystal's composition. r²SCAN relaxed the lowest candidates, and this is the lowest of those that ended soundly, or the simplest that ties with it."}, "in_the_perfect_crystal": [{"form": "in place of Ru", "r²SCAN": {"site_without_the_guest": {"neighbours": "12 Ru at a mean 2.67 Å", "Voronoi_volume_A3": 13.5}, "guest_off_that_site_A": 0.47, "guest_to_neighbours_A": {"Ru": [2.36, 2.37, 2.53, 2.53, 2.54, 2.54, 2.8, 2.81]}, "guest_Voronoi_volume_A3": 13.7, "largest_move_of_the_host_A": 0.06, "guest_Bader_charge_e": -0.56}}], "at_the_boundary": [{"form": "interstitial, 0.3 Å from the plane", "such_places_per_nm2": 3.21, "r²SCAN": {"nearest_site_of_the_clean_cell_A": 2.07, "guest_to_neighbours_A": {"Ru": [2.2, 2.23, 2.26, 2.27, 2.33, 2.35]}, "guest_Voronoi_volume_A3": 11.7, "largest_move_of_the_host_A": 0.17, "guest_Bader_charge_e": -0.56, "segregation_energy_eV": -2.42}}, {"form": "interstitial, on the plane", "such_places_per_nm2": 3.21, "r²SCAN": {"nearest_site_of_the_clean_cell_A": 1.95, "guest_to_neighbours_A": {"Ru": [2.21, 2.22, 2.25, 2.31, 2.33, 2.38, 2.48]}, "guest_Voronoi_volume_A3": 11.4, "largest_move_of_the_host_A": 0.27, "guest_Bader_charge_e": -0.62, "segregation_energy_eV": -2.39}}, {"form": "interstitial, 0.5 Å from the plane", "such_places_per_nm2": 3.21, "r²SCAN": {"nearest_site_of_the_clean_cell_A": 1.99, "guest_to_neighbours_A": {"Ru": [2.18, 2.2, 2.21, 2.25, 2.3, 2.5]}, "guest_Voronoi_volume_A3": 11.7, "largest_move_of_the_host_A": 0.3, "guest_Bader_charge_e": -0.58, "segregation_energy_eV": -2.24}}, {"form": "in place of Ru, 0.9 Å from the plane", "such_places_per_nm2": 3.21, "r²SCAN": {"site_without_the_guest": {"neighbours": "10 Ru at a mean 2.63 Å", "Voronoi_volume_A3": 14.2}, "guest_off_that_site_A": 0.43, "guest_to_neighbours_A": {"Ru": [2.32, 2.37, 2.37, 2.4, 2.5, 2.64, 2.76, 2.88]}, "guest_Voronoi_volume_A3": 13.4, "largest_move_of_the_host_A": 0.23, "guest_Bader_charge_e": -0.6, "segregation_energy_eV": -2.18}}, {"form": "in place of Ru, 1.3 Å from the plane", "such_places_per_nm2": 3.21, "r²SCAN": {"site_without_the_guest": {"neighbours": "10 Ru at a mean 2.61 Å", "Voronoi_volume_A3": 13.8}, "guest_off_that_site_A": 0.56, "guest_to_neighbours_A": {"Ru": [2.26, 2.33, 2.34, 2.38, 2.38, 2.67]}, "guest_Voronoi_volume_A3": 13.2, "largest_move_of_the_host_A": 0.29, "guest_Bader_charge_e": -0.58, "segregation_energy_eV": -2.14}}, {"form": "in place of Ru, 0.6 Å from the plane (the roomiest site)", "such_places_per_nm2": 3.21, "r²SCAN": {"site_without_the_guest": {"neighbours": "10 Ru at a mean 2.72 Å", "Voronoi_volume_A3": 15.6}, "guest_off_that_site_A": 0.42, "guest_to_neighbours_A": {"Ru": [2.36, 2.38, 2.41, 2.47, 2.62, 2.87]}, "guest_Voronoi_volume_A3": 15.7, "largest_move_of_the_host_A": 0.22, "guest_Bader_charge_e": -0.55, "segregation_energy_eV": -2.0}}], "lowest_form": {"segregation_energy_eV": {"r²SCAN": -2.42, "PBEsol": -2.56, "RPBE": -2.28}, "agreement": "The methods agree on the sign. In r²SCAN, PBEsol and RPBE the boundary binds the guest. They span 0.28 eV, or 11% of the largest."}, "cohesion": {"method": "The cell is parted at the weakest cut that was found for the clean boundary (others may be as weak) by 13 Å of vacuum, with a dipole correction, and relaxed. The change in the work of separation is the guest's energy on the faces less that in its lowest form at the boundary (Rice and Wang's measure), so a positive one strengthens it and a negative one embrittles it. This is ideal brittle parting, with no plasticity, and it matters only as far as the guest gathers there. r²SCAN relaxed 4 of the potential's forms on the faces.", "lab_check": "This sort passed its lab check, of the sign of a guest's effect on cohesion in metals. Most of those measurements are loose, and the size of the change is unchecked.", "doubts": ["Some of these results are doubtful; see the notes after them."], "with_the_guest_in_its_lowest_form_on_or_just_under_either_face": {"form": "added, 1.4 Å beyond the outermost plane of a face", "r²SCAN": {"guest_to_neighbours_A": {"Ru": [2.31, 2.31, 2.33]}, "largest_move_of_the_host_A": 0.07, "guest_Bader_charge_e": -0.55, "change_in_work_function_eV": 0.24, "segregation_energy_eV": -5.1}, "change_in_work_of_separation_eV_per_guest": {"r²SCAN": -2.68, "PBEsol": -2.36, "RPBE": -2.6}, "at_this_coverage": {"r²SCAN": {"J_m2": -0.46, "percent_of_the_clean_work": -9.0}}, "agreement": "The methods agree on the sign. In r²SCAN, PBEsol and RPBE it lowers the work of separation of the boundary. They span 0.32 eV, or 12% of the largest."}, "with_the_guest_left_where_that_cut_finds_it": {"form": "added, 0.6 Å beyond the outermost plane of a face", "r²SCAN": {"guest_to_neighbours_A": {"Ru": [2.35, 2.4, 2.5, 2.56, 2.58]}, "largest_move_of_the_host_A": 0.1, "guest_Bader_charge_e": -0.64, "change_in_work_function_eV": 0.07, "segregation_energy_eV": -4.92}, "change_in_work_of_separation_eV_per_guest": {"r²SCAN": -2.5, "PBEsol": -2.27, "RPBE": -2.34}, "at_this_coverage": {"r²SCAN": {"J_m2": -0.43, "percent_of_the_clean_work": -8.4}}, "agreement": "The methods agree on the sign. In r²SCAN, PBEsol and RPBE it lowers the work of this parting, which isn't the easiest. They span 0.23 eV, or 9% of the largest."}, "notes_on_the_results": {"doubts": ["In r²SCAN, on the faces, the cell without the guest is magnetic, which may be an artefact."]}}, "structure": {"about": "The lowest form at the boundary, relaxed in r²SCAN, in Å, from the guest outwards. The boundary is normal to z.", "cell": [[8.669, 6.17, 0.0], [-6.474, 6.17, 0.0], [0.0, 0.0, 24.867]], "atoms": "S 0.00 0.00 0.00; Ru -0.08 -0.21 2.18; Ru 0.36 -1.11 -1.91; Ru 1.80 0.96 -0.95; Ru -1.26 1.76 0.67; Ru -0.72 -2.20 0.28; Ru -0.74 1.34 -1.78; Ru 1.42 1.96 1.36; Ru 2.50 -0.49 1.32; Ru -2.63 -0.49 1.27; Ru 2.01 -2.67 -0.59; Ru -2.22 -0.83 -2.47; Ru -3.31 1.00 -0.92; Ru 0.56 3.49 -0.58; Ru 1.02 -2.61 2.23; Ru 1.09 0.87 -3.52; Ru 2.88 -0.84 -2.48; Ru -1.88 1.45 3.17; Ru -1.53 -2.31 2.93; Ru -3.07 -2.67 -0.57; Ru -1.15 -3.20 -2.51; Ru 3.88 1.64 0.58; Ru -0.42 3.62 2.20; Ru 0.66 1.75 3.84; Ru -3.70 1.92 1.36; Ru 1.76 -0.66 3.97; Ru -0.39 -1.27 -4.36; Ru -1.47 1.15 -4.20; Ru 2.46 2.97 -2.54; Ru 0.27 -4.58 0.58; Ru -0.05 3.25 -3.30; Ru 1.39 -2.96 -3.31; Ru -2.58 2.97 -2.55; Ru 3.19 1.46 3.16; Ru 4.36 -2.00 0.20; Ru -0.78 -0.36 4.73; Ru 4.35 1.29 -1.71; Ru -2.22 -4.26 1.34; Ru 2.94 4.11 0.23; Ru -4.71 -1.05 -1.75; Ru 3.52 -2.32 2.95; Ru -3.29 -0.65 3.95; Ru -4.04 -2.58 2.18; Ru 2.10 3.85 2.94; Ru -3.97 0.85 -3.51; Ru 4.95 -0.19 2.09; Ru -5.14 -0.21 2.08; Ru 0.29 -2.76 4.82; Ru 2.15 -0.97 -5.05; Ru -1.88 -5.19 -0.93; Ru 3.58 1.16 -4.20; Ru -0.44 -4.71 3.16; Ru -3.67 -2.93 -3.26; Ru 5.39 -1.05 -1.76; Ru 1.04 5.66 1.27; Ru -2.90 -0.97 -5.05; Ru -1.13 3.41 4.82; Ru 1.43 5.34 -2.43; Ru -4.39 1.75 3.85; Ru 0.33 0.67 -6.07; Ru -5.76 1.28 -1.70; Ru 1.79 2.81 -5.17; Ru 2.47 1.29 5.70; Ru 4.28 -0.36 4.67; Ru -2.58 1.29 5.71; Ru -1.84 -3.36 -5.17; Ru -2.23 -2.47 5.54; Ru 4.67 -1.26 -4.33; Ru -0.04 -5.02 -4.19; Ru -0.06 1.60 6.41; Ru 2.82 -2.47 5.54; Ru 1.03 -0.82 6.57; Ru 0.68 -3.08 -5.92; Ru -0.74 3.10 -5.92; Ru -3.27 2.80 -5.18; Ru 0.33 5.52 3.94; Ru 1.40 3.71 5.54; Ru -5.43 -1.26 -4.31; Ru 3.92 3.42 4.82; Ru 5.71 1.75 3.83; Ru 6.13 0.86 -3.52; Ru -1.12 -1.44 -6.95; Ru -2.20 0.98 -6.78; Ru 0.73 5.20 -5.04; Ru 2.85 0.99 -6.77; Ru -5.82 -0.36 4.67; Ru -1.50 -0.54 7.31; Ru -1.15 -4.88 5.69; Ru -4.71 0.67 -6.06; Ru -4.02 -0.82 6.56; Ru 1.40 -1.15 -7.66; Ru 4.30 3.09 -5.91; Ru -0.44 -2.93 7.44; Ru 3.93 -1.44 -6.94; Ru 5.38 0.68 -6.06; Ru 3.55 -0.53 7.31; Ru 4.99 1.60 6.40; Ru 1.04 2.63 -7.80; Ru -1.87 3.24 7.44; Ru -5.11 1.60 6.41; Ru 1.75 1.12 8.27; Ru -3.64 -1.15 -7.65; Ru -0.77 -5.19 -6.77; Ru -0.39 0.51 -8.63; Ru 3.18 3.24 7.43; Ru 2.50 4.74 -6.93; Ru 2.09 -2.63 8.15; Ru 0.67 3.54 8.15; Ru 2.47 -3.54 -7.80; Ru -2.58 -3.54 -7.80; Ru -3.30 1.12 8.27; Ru 6.08 -0.82 6.56; Ru -2.96 -2.63 8.15; Ru -0.80 1.42 8.95; Ru -0.06 -3.25 -8.54; Ru -1.48 2.92 -8.53; Ru -0.02 5.02 -7.65; Ru 0.34 -0.96 9.20; Ru 2.14 0.81 -9.31; Ru 3.57 2.92 -8.53; Ru -2.91 0.81 -9.31; Ru 4.66 0.51 -8.63; Ru -6.55 -0.54 7.30; Ru -1.83 -1.59 -9.53; Ru -1.87 -5.05 8.26; Ru 4.25 1.42 8.95; Ru 0.63 -4.75 8.95; Ru 3.22 -1.59 -9.53; Ru -2.18 -0.68 9.94; Ru -5.44 0.51 -8.63; Ru 2.87 -0.68 9.93; Ru -4.71 -0.96 9.20; Ru 0.69 -1.33 -10.28; Ru -1.14 -3.06 10.03; Ru 0.36 2.46 -10.38; Ru 5.39 -0.96 9.20; Ru 1.79 4.58 -9.52; Ru 2.48 3.11 10.03; Ru -2.56 3.11 10.03; Ru 1.01 1.00 10.75; Ru -1.49 -5.36 -9.31; Ru 1.37 -2.83 10.69; Ru -1.12 0.35 -11.09; Ru 1.79 -3.71 -10.39; Ru -0.06 3.34 10.69; Ru -4.36 -1.33 -10.28; Ru -0.74 4.84 -10.27; Ru 1.44 5.49 9.93; Ru -3.26 -3.71 -10.38; Ru -4.03 1.00 10.75; Ru -3.68 -2.83 10.69; Ru -1.44 1.30 11.52; Ru -0.78 -3.41 -11.19; Ru -2.21 2.76 -11.19; Ru 3.93 0.35 -11.09; Ru 2.84 2.76 -11.19; Ru -0.30 -1.23 11.87; Ru 1.46 0.61 -11.86; Ru 3.61 1.30 11.52; Ru 6.06 1.00 10.75; Ru -3.59 0.61 -11.86; Ru -0.01 -4.87 11.52; Ru 2.39 -1.85 -12.21; Ru -2.66 -1.85 -12.21; Ru -6.17 0.35 -11.09; Ru 4.74 -1.23 11.87; Ru 0.96 4.32 -12.21; Ru -5.35 -1.23 11.87; Ru 6.50 0.61 -11.86"}, "run_times": ["relaxations with the learned potential PET-MAD, which propose the guest's sites, 3 runs (96 to 168 atoms): 98 to 757 s each on 16 vCPUs (AMD EPYC, Intel Xeon).", "r²SCAN relaxation, 3 runs (96 to 97 atoms): 79 to 287 s each on 8 vCPUs (AMD EPYC).", "r²SCAN single point, with a search for lower electronic states, in the DFT code, 2 runs (96 atoms): 659 to 876 s each on 8 vCPUs (AMD EPYC).", "PBEsol stresses of the perfect crystal, for its lattice, in the DFT code (2 atoms): 13 s on 16 vCPUs (AMD EPYC).", "PBEsol single point, with a search for lower electronic states, in the DFT code, 2 runs (96 atoms): 295 to 444 s each on 8 vCPUs (AMD EPYC).", "RPBE stresses of the perfect crystal, for its lattice, in the DFT code (2 atoms): 13 s on 16 vCPUs (AMD EPYC).", "RPBE single point, with a search for lower electronic states, in the DFT code, 2 runs (96 atoms): 255 to 619 s each on 8 vCPUs (AMD EPYC).", "r²SCAN relaxation, 8 runs (168 to 169 atoms): 267 to 616 s each on 16 vCPUs (AMD EPYC, AMD EPYC 9755, Intel Xeon).", "r²SCAN single point, with a search for lower electronic states, in the DFT code, 7 runs (168 to 169 atoms): 1,562 to 2,330 s each on 16 vCPUs (AMD EPYC, Intel Xeon).", "PBEsol single point, with a search for lower electronic states, in the DFT code, 2 runs (168 to 169 atoms): 703 to 880 s each on 16 vCPUs (AMD EPYC, Intel Xeon).", "RPBE single point, with a search for lower electronic states, in the DFT code, 2 runs (168 to 169 atoms): 637 to 891 s each on 16 vCPUs (AMD EPYC, Intel Xeon).", "r²SCAN relaxation, 2 runs (168 atoms): 35 to 38 s each on one H200.", "r²SCAN relaxation, in which at least one calculation stopped for want of memory, 3 runs: 2,067 to 6,658 s each on 16 vCPUs (Intel Xeon).", "r²SCAN relaxation, 8 runs (168 to 169 atoms): 36 to 123 s each on one H100.", "r²SCAN single point, with a search for lower electronic states, in the DFT code, 2 runs (168 atoms): 192 to 239 s each on one H200.", "r²SCAN single point, with a search for lower electronic states, in the DFT code, 6 runs (169 atoms): 233 to 311 s each on one H100.", "PBEsol single point, with a search for lower electronic states, in the DFT code, 2 runs (169 atoms): 49 to 50 s each on one H100.", "PBEsol single point, with a search for lower electronic states, in the DFT code (168 atoms): 38 s on one H200.", "RPBE single point, with a search for lower electronic states, in the DFT code, 2 runs (169 atoms): 58 to 61 s each on one H100.", "RPBE single point, with a search for lower electronic states, in the DFT code (168 atoms): 48 s on one H200."]}